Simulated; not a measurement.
{"formula": "Rb2Li2TiSe4", "space_group": "P4_2/mcm", "property": "Bader charges", "method": {"name": "r²SCAN+rVV10, with Bader's analysis of the density", "program": "our DFT code", "known_error": "In our tests on over 100 crystals, our DFT code's and VASP's mean charges of an element differed by 0.01 e in the median, and by about 0.3 e at most, in perchlorates, where our DFT code's match a calculation with all the electrons."}, "notes": ["A Bader charge is not an oxidation state: in a salt it's usually smaller, and in an alloy it also counts how the atoms share the space.", "Our own script averages the atoms' charges, and gives any maximum of the density on a bond between two like atoms of a non-metal or metalloid to those atoms.", "The remaining notes are on the crystal's structure and ground state.", "The gap in r²SCAN+rVV10 is typically 20 to 30% too narrow, by our tests."], "structure": {"cell": {"a": 6.097, "c": 13.425}, "sites": [["Rb", "4i", 0.264, 0.264, 0], ["Li", "4e", 0, 0.5, 0.25], ["Ti", "2b", 0, 0, 0.25], ["Se", "8o", 0.2275, 0.2275, 0.3509]], "relaxed_in": "r²SCAN+rVV10", "starting_structure": "a guess, made by putting other elements into another crystal's structure, and relaxing or resizing it with learned potentials"}, "values": {"mean_charges_e": {"Rb": 0.82, "Li": 0.87, "Ti": 1.64, "Se": -1.26}, "mean_basin_volumes_Å3": {"Rb": 29.2, "Li": 3.7, "Ti": 10.8, "Se": 43.2}}, "ground_state": {"method": "r²SCAN+rVV10", "program": "our DFT code", "energy_above_hull_meV_per_atom": 0, "magnetic_order": "none"}, "run_times": {"this_property": ["Our DFT code, r²SCAN+rVV10 single point with Bader charges (18 atoms, 72 k-points): 48 s on 4 vCPUs (Intel Xeon)."]}}